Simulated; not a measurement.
{"formula": "MoO3", "space_group": "Cmcm", "property": "Bader charges", "method": {"name": "r²SCAN, with Bader's analysis of the density", "program": "our DFT code", "known_error": "In our tests on over 100 crystals, our DFT code's and VASP's mean charges of an element differed by 0.01 e in the median, and by about 0.3 e at most, in perchlorates, where our DFT code's match a calculation with all the electrons."}, "notes": ["Sites are numbered by element in the order of the structure's list, and are given only where an element's atoms differ by 0.05 e or more.", "A Bader charge is not an oxidation state: in a salt it's usually smaller, and in an alloy it also counts how the atoms share the space.", "Our own script averages the atoms' charges, and gives any maximum of the density on a bond between two like atoms of a non-metal or metalloid to those atoms.", "The remaining notes are on the crystal's structure and ground state.", "A crystal with this formula and space group has been made, but this one began from another, predicted structure, and needn't have the same arrangement of atoms.", "The gap in r²SCAN is typically 20 to 30% too narrow, by our tests."], "caution": "The crystal's structure or ground state is in some doubt; see the notes after the results.", "structure": {"cell": {"a": 5.577, "b": 5.627, "c": 7.285}, "sites": [["Mo", "4c", 0, 0.0843, 0.25], ["O", "4a", 0, 0, 0], ["O", "8g", 0.2414, 0.2761, 0.25]], "relaxed_in": "r²SCAN", "starting_structure": "a guess, made by putting other elements into another crystal's structure, and relaxing or resizing it with learned potentials"}, "values": {"mean_charges_e": {"Mo": 2.88, "O": -0.96}, "charges_of_unlike_sites_e": {"O1": -1.04, "O2": -0.92}, "mean_basin_volumes_Å3": {"Mo": 9.1, "O": 15.3}}, "ground_state": {"method": "r²SCAN", "program": "our DFT code", "energy_above_hull_meV_per_atom": 5, "magnetic_order": "none"}, "notes_on_the_results": {"notes": ["The basins leave out 4% of the cell, where the density is under 0.001 electrons per bohr³.", "The remaining notes are on the crystal's structure and ground state.", "The crystal lies 5 meV per atom above another structure of this formula, one built by analogy with a form of WO₃, in space group P-1."]}, "run_times": {"this_property": ["Our DFT code, r²SCAN single point with Bader charges (8 atoms, 392 k-points): 10 s on 4 vCPUs (AMD EPYC)."]}}